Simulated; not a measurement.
{"formula": "RbBeCmF6", "space_group": "P2_1/m", "property": "orbital make-up of the electronic states", "method": {"name": "r²SCAN, with Löwdin's projections of the states", "program": "our DFT code", "known_error": "In our tests on 61 crystals, our DFT code and VASP agreed within 0.05 eV on a centre and 1 point on a share nine times in ten, but another choice of orbitals often changes a share by 10 to 60% of itself, and typically moves a centre by 0.1 eV, or by 0.3 for an early metal's d and 0.7 for a metal's p."}, "notes": ["Our DFT code projects the states on free atoms' orbitals, made orthogonal by Löwdin's method, and our own script averages over energy, so counts and shares are approximate.", "A shell's centre is the mean energy of the middle 80% of its filled states, over all its element's atoms, and its marks are the means around their 10% and 90% points. Its count includes its share of the bonds, so a formally empty shell has one too.", "What a shell has below the lowest energy that is counted, as in the 2s bands of N, O and F, is left out, so its count can be short.", "Energies are from the valence-band top, and states are counted down to −12 eV, or −17 for Rb 4p. A shell may have gaps between its marks, so its centre is a mean and needn't be a level. Weight in a distant band can pull a mark far out, and the centre too.", "In reality the 5f states of Cm are much changed by spin–orbit coupling and by correlation, which are left out, so their figures are only a rough guide.", "The shares of the highest filled and the lowest empty state are means over any states that are degenerate with them. Those within 0.3 eV can differ, since a flatter band nearby can outweigh that state.", "The rest of the states lies in shells that aren't named, such as most elements' outer s, or in no orbital, as between the atoms. Most metals' empty p shells aren't projected on, so their neighbours' counts and shares take in part of that weight.", "The d shell of Cm is wide enough to take in part of the neighbours' states, so its weight in the filled states can be too high.", "These states are calculated without spin–orbit coupling, which would split Rb 4p.", "The remaining notes are on the crystal's structure and ground state.", "Nearly all the compounds of Cm from which the hull is built are copies of like elements' compounds, so a missing competing phase is likelier than usual.", "The gap of a halide in r²SCAN is typically 25 to 35% too narrow, by our tests.", "With spin–orbit coupling a gap in r²SCAN is usually too narrow, so it needn't be nearer the real one than the gap without.", "r²SCAN can choose the wrong magnetic order, or give one to a crystal that really has none."], "values": {"filled_shells": {"Rb 4p": {"electrons_per_atom": 5.9, "centre_eV": -8.55, "lower_mark_eV": -8.6, "upper_mark_eV": -8.3}, "Cm 6d": {"electrons_per_atom": 0.9, "centre_eV": -4.1, "lower_mark_eV": -5.5, "upper_mark_eV": -3.0}, "Cm 5f": {"electrons_per_atom": 7.1, "centre_eV": -0.19, "lower_mark_eV": -1.5, "upper_mark_eV": 0.0}, "F 2p": {"electrons_per_atom": 5.6, "centre_eV": -3.42, "lower_mark_eV": -5.2, "upper_mark_eV": -2.4}}, "shares_within_0.3_eV_of_the_valence_band_top_percent": {"Cm 5f": 92, "F 2p": 7, "the rest": 1}, "shares_within_0.3_eV_of_the_conduction_band_bottom_percent": {"Cm 5f": 97, "F 2p": 1, "Cm 6d": 1, "the rest": 1}, "shares_of_the_highest_filled_state_percent": {"Cm 5f": 87, "F 2p": 12, "Cm 6d": 1}, "shares_of_the_lowest_empty_state_percent": {"Cm 5f": 97, "F 2p": 1, "Cm 6d": 1, "the rest": 1}}, "structure": {"cell": {"a": 6.478, "b": 6.042, "c": 7.32, "beta": 113.1}, "sites": [["Rb", "2e", 0.0813, 0.25, 0.2196], ["Be", "2e", 0.7658, 0.25, 0.5322], ["Cm", "2e", 0.3876, 0.25, 0.8179], ["F", "2e", 0.5586, 0.25, 0.585], ["F", "2e", 0.983, 0.25, 0.7259], ["F", "4f", 0.2337, 0.5431, 0.5932], ["F", "4f", 0.3144, 0.5025, 0.0312]], "relaxed_in": "r²SCAN", "starting_structure": "a guess, made by putting other elements into another crystal's structure, with its cell estimated from like compounds, by learned potentials and a fit to DFT's volumes"}, "ground_state": {"method": "r²SCAN", "program": "our DFT code", "energy_above_hull_meV_per_atom": 0, "magnetic_order": "antiferromagnetic"}, "notes_on_the_results": {"notes": ["The highest energy at which Rb 4p holds most of the states is −8.44 eV, and the next band begins 2.55 eV above that."]}, "run_times": {"this_property": ["Our DFT code, r²SCAN single point with density of states (18 atoms, 80 k-points, 810-point k-mesh for the density of states, spin-polarised): 3.2 min on 16 vCPUs (Intel Xeon)."]}}